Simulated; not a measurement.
{"reaction": "Ru(acac)2(CO)2 + Al(CH3)2Cl → Ru(acac)Cl(CO)2 + Al(acac)(CH3)2", "what": "Exchange of ligands in the gas: acac on Ru changes places with Cl on the Al of Al(CH3)2Cl.", "abbreviations": {"acac": "acetylacetonate, C5H7O2"}, "about": "One reaction of two uncharged molecules in the gas. The first is a precursor for atomic layer or chemical vapour deposition, a fragment of one or the product of its earlier exchanges, and the other a co-reactant, etchant, by-product or radical that it may meet. Such reactions run where doses overlap, and are only analogues of those on a surface. The reaction was listed by rule, so the same pair may react faster in another way, and its molecules may never have been made. Each is taken as a monomer, though some, such as BH3 and many of Al's, dimerise. Formulas show which atoms are joined, and no multiple bonds.", "method": {"program": "PySCF 2.15.1, in Gaussian basis sets with density fitting. Elements beyond Kr have scalar-relativistic core potentials, and lighter ones no relativity.", "search": "The learned potential OrbMol-v2 searched each molecule's shapes, conformers and spins. It sought the path from random guesses with the bonds half made, and by drawing the free molecules together, and followed each saddle down on both sides. Isomers of one complex are taken to interconvert freely.", "structures": "The lowest few forms of each molecule and the lowest path's saddles were relaxed in ωB97X-D3(BJ), in def2-TZVP with def2-SVP on C and H. So were that path's intermediates, and the reactants' complex and the deepest one where the potential binds them by over 34 kJ/mol, in one whole spin. That functional also gave the harmonic vibrations (by finite differences), the dipoles, the Mayer bond orders and the Hirshfeld charges, whose free atoms are spherical, spin-restricted Hartree–Fock ones. A structure that is marked as repeated is ωB97X-V's instead, as are its vibrations.", "energies": "Single points on those structures in def2-TZVPD, with no counterpoise correction. ωB97M-V is the main method, and each molecule has the spin that is lowest in it. Open shells are unrestricted, and so is a singlet saddle, pair's complex or molecule with a partly filled d shell, where ωB97X-D3(BJ) finds that lower. Those states were tested for stability only in that functional, from which the others start. The d⁰ molecules of Cr, Ru and Os were tested too, unless a doubt says otherwise, but are taken as open shells only where all four functionals prefer that by 8 kJ/mol or more, since exact exchange favours it. Other singlet molecules are restricted and untested. r²SCAN has no exact exchange, and usually puts barriers too low. Spin–orbit coupling is left out, but for the levels of free O, OH and halogen atoms, which are from separate first-order PBE0 runs in our DFT code.", "thermal_terms": "Ideal gases at 1 bar, of rigid rotors with unscaled harmonic vibrations, each in one conformer. The entropy of modes under about 100 cm⁻¹ is damped by Grimme's formula. All the methods share these terms.", "rates": "Transition-state theory from the free reactants over each saddle, with Eckart's tunnelling. That is in series with their meeting, as hard spheres 5 Å across, and with the products' parting, by detailed balance with such a meeting (or for a single product, with its falling apart at kT/h). They're forward rates, in the limit of high pressure, with any complex in a steady state. An error of 10 kJ/mol changes one eightfold at 300 °C. The shared entropies' error can be tenfold too, and isn't in the spread."}, "known_errors": ["Against measurements on small molecules, ωB97M-V missed three of our five marks. Its reaction enthalpies are off by 7 kJ/mol on average (8%) in 27 cases with no transition metal, which passed, and by 20 (24%) in 14 with one, which missed. Its 16 rates of abstraction are off threefold on average, which passed. Its 12 other rates are off twentyfold, and their changes between like cases by 106%, which missed. The worst are its only two of transition metals: Ti(NMe2)4 with NH3 is ten million times too slow, for no known reason, and Fe(CO)4 with H2, which changes spin, 20,000 times too fast. Its 20 activation energies are off by 7 kJ/mol (42%), which missed. In that order CCSD(T), which lacks that Ti case, is off by 6%, 16%, elevenfold, eightfold and 21%. Four more cases have no calculated rate. Nearly all the rates are of silanes and germanes, and none is of Mo, W, Ru, Rh or Ir, nor of an exchange between centres, a silylation, an addition to an oxo or a transfer of O.", "In 47 random cases with a rate, most of them small, a separate search from other random starts gave one over ten times higher in 1 (2%), by 300,000 times, and over ten times lower in 2.", "DFT refines only the potential's lowest saddle for a stage, unless that fails. "], "molecules": {"Ru(acac)2(CO)2": {"spin": "singlet", "reacting_bonds": ["Ru–O 2.05 Å, order 0.52; summed over that group's 2 donor atoms, 0.96"], "charges_e": ["Ru +0.45"], "dipole_D": 2.99, "symmetry_number": 2}, "Al(CH3)2Cl": {"spin": "singlet", "reacting_bonds": ["Al–Cl 2.11 Å, order 1.14"], "charges_e": ["Al +0.58"], "dipole_D": 2.18, "symmetry_number": 2}, "Ru(acac)Cl(CO)2": {"spin": "singlet", "reacting_bonds": ["Ru–Cl 2.31 Å, order 1.01"], "charges_e": ["Ru +0.46"], "dipole_D": 6.25, "symmetry_number": 1}, "Al(acac)(CH3)2": {"spin": "singlet", "reacting_bonds": ["Al–O 1.85 Å, order 0.67; summed over that group's 2 donor atoms, 1.34"], "charges_e": ["Al +0.50"], "dipole_D": 4.59, "symmetry_number": 2}}, "reaction_enthalpy_at_298_K_kJ_mol": {"ωB97M-V": -24.3, "PW6B95-D3(BJ)": -35.7, "PBE0-D3(BJ)": -35.3, "r²SCAN-D4": -24.9, "range": "11.4 kJ/mol, 38% of their mean size", "signs": "agree"}, "of_which_zero_point_kJ_mol": -0.8, "reaction_entropy_at_298_K_J_mol_K": 14.6, "ωB97M-V_reaction_free_energy_at_1_bar_kJ_mol": {"100 °C": -30.3, "200 °C": -32.6, "300 °C": -35.0, "400 °C": -37.5}, "paths": [{"whole_spin": "singlet", "tries": 312, "path": "The lowest found. A lower one may exist.", "stages": [{"repeated": "So it was repeated in ωB97X-V, which gave any structure and vibrations here. ", "saddle_between": "the reactants' complex and an intermediate with both the old and the new bonds, by descents on the potential, whose saddle is like this one", "imaginary_mode_cm-1": "83i", "enthalpy_over_the_free_reactants_at_298_K_kJ_mol": {"ωB97M-V": -44.6, "PW6B95-D3(BJ)": -48.7, "PBE0-D3(BJ)": -43.2, "r²SCAN-D4": -34.8, "range": "13.9 kJ/mol, 32% of their mean size", "signs": "agree"}, "of_which_zero_point_kJ_mol": -0.1, "entropy_at_298_K_J_mol_K": -197.9, "parting": ["Ru–O 2.09 Å, order 0.42; summed over that group's 2 donor atoms, 0.48", "Al–Cl 2.21 Å, order 0.83"], "forming": ["Ru–Cl 3.06 Å, order 0.20", "Al–O 1.86 Å, order 0.62"], "charge_on_the_first_reactants_atoms_e": 0.3, "structure_Å": "Ru 0.00 0.00 0.00; C 0.90 2.95 3.90; H 0.21 3.68 4.34; H 1.91 3.40 3.86; H 0.96 2.06 4.53; C 0.48 2.55 2.51; O 1.24 1.71 1.88; C -0.65 3.10 1.93; H -1.19 3.86 2.51; C -1.10 2.87 0.61; C -2.14 3.79 0.03; H -1.73 4.26 -0.88; H -2.45 4.58 0.73; H -3.02 3.20 -0.28; O -0.71 1.96 -0.18; C 1.23 -3.99 1.04; H 1.02 -4.66 1.88; H 0.92 -4.47 0.09; H 2.32 -3.81 0.98; C 0.54 -2.66 1.17; O 0.61 -1.93 0.13; C -0.09 -2.33 2.39; H -0.07 -3.07 3.18; C -0.74 -1.11 2.66; C -1.36 -0.88 4.01; H -0.79 -0.08 4.52; H -2.39 -0.51 3.88; H -1.36 -1.78 4.64; O -0.85 -0.13 1.85; C 0.88 0.20 -1.69; O 1.38 0.31 -2.70; C -1.53 -0.53 -0.82; O -2.50 -0.87 -1.32; Al 2.94 1.07 2.29; C 4.22 2.56 2.24; H 4.01 3.26 1.41; H 5.25 2.17 2.08; H 4.25 3.16 3.17; C 2.85 -0.10 3.87; H 1.96 -0.75 3.87; H 2.85 0.46 4.83; H 3.73 -0.77 3.90; Cl 3.03 -0.13 0.45"}, {"saddle_between": "an intermediate with both the old and the new bonds and the products' complex, by descents on the potential, whose saddle is like this one", "imaginary_mode_cm-1": "55i", "enthalpy_over_the_free_reactants_at_298_K_kJ_mol": {"ωB97M-V": -85.1, "PW6B95-D3(BJ)": -85.8, "PBE0-D3(BJ)": -77.6, "r²SCAN-D4": -75.4, "range": "10.4 kJ/mol, 13% of their mean size", "signs": "agree"}, "of_which_zero_point_kJ_mol": 6.3, "entropy_at_298_K_J_mol_K": -218.5, "parting": ["Ru–O 2.10 Å, order 0.33", "Al–Cl 2.39 Å, order 0.51"], "forming": ["Ru–Cl 2.40 Å, order 0.63", "Al–O 1.89 Å, order 0.64; summed over that group's 2 donor atoms, 0.81"], "charge_on_the_first_reactants_atoms_e": 0.24, "structure_Å": "Ru 0.00 0.00 0.00; C 3.32 1.77 -2.12; H 3.39 0.96 -2.86; H 3.46 2.73 -2.62; H 4.12 1.60 -1.39; C 1.99 1.66 -1.43; O 1.81 0.58 -0.78; C 1.06 2.71 -1.54; H 1.36 3.57 -2.13; C -0.22 2.76 -0.96; C -1.07 4.00 -1.15; H -0.54 4.79 -1.69; H -1.97 3.72 -1.70; H -1.39 4.37 -0.16; O -0.78 1.86 -0.25; C 1.45 -6.22 -0.55; H 2.20 -6.53 0.20; H 0.48 -6.70 -0.33; H 1.76 -6.55 -1.55; C 1.25 -4.73 -0.58; O 0.35 -4.30 -1.37; C 2.02 -3.88 0.25; H 2.82 -4.32 0.84; C 1.72 -2.53 0.44; C 2.52 -1.74 1.43; H 2.80 -0.78 0.99; H 3.43 -2.29 1.72; H 1.93 -1.57 2.34; O 0.75 -1.96 -0.19; C -1.67 -0.63 0.61; O -2.69 -1.01 0.96; C 0.50 0.49 1.73; O 0.76 0.87 2.78; Al 0.36 -2.68 -2.35; C -0.97 -3.29 -3.66; H -1.97 -3.43 -3.19; H -0.69 -4.26 -4.10; H -1.11 -2.57 -4.48; C 2.21 -2.29 -2.88; H 2.20 -1.78 -3.86; H 2.82 -3.20 -3.01; H 2.74 -1.63 -2.18; Cl -0.65 -0.51 -2.25"}], "lowest_complexes_found": [{"what": "the products' complex", "enthalpy_over_the_free_reactants_at_298_K_kJ_mol": {"ωB97M-V": -116.3, "PW6B95-D3(BJ)": -116.4, "PBE0-D3(BJ)": -104.2, "r²SCAN-D4": -102.4, "range": "14.0 kJ/mol, 13% of their mean size", "signs": "agree"}, "entropy_at_298_K_J_mol_K": -217.5, "parting": ["Ru–O 2.14 Å, order 0.27", "Al–Cl 4.16 Å, order 0.00"], "forming": ["Ru–Cl 2.37 Å, order 0.87", "Al–O 1.94 Å, order 0.56; summed over that group's 2 donor atoms, 1.02"], "other_bonds_between_the_two": ["O–Al 2.09 Å, order 0.28"], "charge_on_the_first_reactants_atoms_e": 0.44}, {"what": "the reactants' complex", "enthalpy_over_the_free_reactants_at_298_K_kJ_mol": {"ωB97M-V": -102.0, "PW6B95-D3(BJ)": -98.6, "PBE0-D3(BJ)": -90.7, "r²SCAN-D4": -87.8, "range": "14.2 kJ/mol, 15% of their mean size", "signs": "agree"}, "entropy_at_298_K_J_mol_K": -210.1, "parting": ["Ru–O 2.07 Å, order 0.47; summed over that group's 2 donor atoms, 0.69", "Al–Cl 2.18 Å, order 0.96"], "forming": ["Ru–Cl 4.65 Å, order 0.00", "Al–O 1.95 Å, order 0.48"], "charge_on_the_first_reactants_atoms_e": 0.35}, {"what": "an intermediate with both the old and the new bonds", "enthalpy_over_the_free_reactants_at_298_K_kJ_mol": {"ωB97M-V": -94.8, "PW6B95-D3(BJ)": -94.2, "PBE0-D3(BJ)": -89.2, "r²SCAN-D4": -85.4, "range": "9.4 kJ/mol, 10% of their mean size", "signs": "agree"}, "entropy_at_298_K_J_mol_K": -198.0, "parting": ["Ru–O 2.10 Å, order 0.26", "Al–Cl 2.33 Å, order 0.58"], "forming": ["Ru–Cl 2.39 Å, order 0.73", "Al–O 1.82 Å, order 0.71; summed over that group's 2 donor atoms, 0.73"], "charge_on_the_first_reactants_atoms_e": 0.18}]}], "rates": {"°C": [100, 200, 300, 400], "log10_rate_constant_cm3_per_molecule_and_s": {"ωB97M-V": [-10.6, -11.7, -12.4, -12.9], "PW6B95-D3(BJ)": [-10.1, -11.3, -12.0, -12.6], "PBE0-D3(BJ)": [-10.8, -11.9, -12.5, -13.0], "r²SCAN-D4": [-11.9, -12.8, -13.3, -13.6], "range": [1.8, 1.5, 1.3, 1.0]}, "ωB97M-V_log10_chance_per_collision": [-1.0, -2.2, -2.9, -3.4], "ωB97M-V_limited_at_300_°C_by": "a saddle", "ωB97M-V_tunnelling_factor_at_the_highest_saddle": [1.0, 1.0, 1.0, 1.0]}, "doubts": ["Some of these results are doubtful; see the notes after them."], "notes_on_the_results": {"doubts": ["Its highest saddle lies below the free reactants in electronic energy, where transition-state theory overstates the rate. No barrier was sought on the way into the complex before it."]}, "run_times": ["search over shapes, conformers and spins, with the learned potential OrbMol-v2 (33 atoms): 311 s on 16 vCPUs (AMD EPYC).", "ωB97X-D3(BJ) relaxations and vibrations, and single points in four functionals, in PySCF (33 atoms): 7,561 s on 32 vCPUs (AMD EPYC).", "search over shapes, conformers and spins, with the learned potential OrbMol-v2, 3 runs (10 to 23 atoms): 28 to 197 s each on 4 vCPUs (AMD EPYC).", "ωB97X-D3(BJ) relaxations and vibrations, and single points in four functionals, in PySCF (10 atoms): 141 s on 4 vCPUs (AMD EPYC).", "ωB97X-D3(BJ) relaxations and vibrations, and single points in four functionals, in PySCF (20 atoms): 5,301 s on 16 vCPUs (Intel Xeon).", "ωB97X-D3(BJ) relaxations and vibrations, and single points in four functionals, in PySCF (23 atoms): 1,598 s on 8 vCPUs (AMD EPYC).", "search for a reaction's path, with the learned potential OrbMol-v2, 2 runs (43 atoms): 4,105 to 4,745 s each on 16 vCPUs (AMD EPYC).", "ωB97X-D3(BJ) saddle search and vibrations, and single points in four functionals, in PySCF, 2 runs (43 atoms): 16,900 to 18,741 s each on 32 vCPUs (AMD EPYC, Intel Xeon).", "ωB97X-V saddle search and vibrations, and single points in four functionals, in PySCF (43 atoms): 37,232 s on 32 vCPUs (AMD EPYC).", "ωB97X-D3(BJ) relaxation of a complex, its vibrations, and single points in four functionals, in PySCF, 3 runs (43 atoms): 15,069 to 31,461 s each on 32 vCPUs (AMD EPYC, Intel Xeon).", "search for a reaction's path, with the learned potential OrbMol-v2 (43 atoms): 2,546 s on 32 vCPUs (AMD EPYC)."]}